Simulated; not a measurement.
{"formula": "La2NiGa7", "space_group": "P4mm", "property": "Bader charges", "method": {"name": "r²SCAN, with Bader's analysis of the density", "program": "our DFT code", "known_error": "In our tests on over 100 crystals, our DFT code's and VASP's mean charges of an element differed by 0.01 e in the median, and by about 0.3 e at most, in perchlorates, where our DFT code's match a calculation with all the electrons."}, "notes": ["Sites are numbered by element in the order of the structure's list, and are given only where an element's atoms differ by 0.05 e or more.", "A Bader charge is not an oxidation state: in a salt it's usually smaller, and in an alloy it also counts how the atoms share the space.", "Our own script averages the atoms' charges, and gives any maximum of the density on a bond between two like atoms of a non-metal or metalloid to those atoms.", "Electrons between the atoms, as in an electride, count as an atom's unless the density has a maximum there."], "structure": {"cell": {"a": 4.332, "c": 10.359}, "sites": [["La", "1a", 0, 0, 0], ["La", "1b", 0.5, 0.5, 0.4844], ["Ni", "1a", 0, 0, 0.3486], ["Ga", "1a", 0, 0, 0.5754], ["Ga", "1b", 0.5, 0.5, 0.1023], ["Ga", "1b", 0.5, 0.5, 0.8627], ["Ga", "2c", 0.5, 0, 0.2482], ["Ga", "2c", 0.5, 0, 0.7284]], "relaxed_in": "r²SCAN", "starting_structure": "a guess, made by putting other elements into another crystal's structure, and relaxing or resizing it with learned potentials"}, "values": {"mean_charges_e": {"La": 1.46, "Ni": -0.7, "Ga": -0.32}, "charges_of_unlike_sites_e": {"La1": 1.43, "La2": 1.49, "Ga1": -0.35, "Ga2": -0.56, "Ga3": -0.44, "Ga4": -0.15, "Ga5": -0.28}, "mean_basin_volumes_Å3": {"La": 22.6, "Ni": 16.4, "Ga": 19.0}}, "ground_state": {"method": "r²SCAN", "program": "our DFT code", "energy_above_hull_meV_per_atom": 15, "magnetic_order": "none"}, "notes_on_the_results": {"notes": ["The remaining notes are on the crystal's structure and ground state.", "The crystal lies 15 meV per atom above another structure of this formula, one built by analogy with a form of La₂NiAl₇, in space group I4_1md."]}, "run_times": {"this_property": ["Our DFT code, r²SCAN single point with Bader charges (10 atoms, 432 k-points): 39 s on 4 vCPUs (Intel Xeon)."]}}